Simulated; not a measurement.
{"material": "P-3m1 PtS₂(0001) on Fd-3m Ge(111)", "family": "junctions of semiconductors and insulators", "design": {"substrate": "Ge", "film": "PtS2", "fit": 1}, "method": "One abrupt interface between two stoichiometric slabs in vacuum, at 0 K, with the film strained to the substrate. Indices are on the axes of each space group's standard setting. Each crystal was relaxed beforehand in r²SCAN+rVV10 in VASP. The learned potential PET-MAD ranked its faces and endings, and with D3 chose the arrangement, and but for magnetic metals and some other magnets set the film's thinning and inner displacements and each slab's far face, which DFT holds as they are. r²SCAN+rVV10 in our DFT code (PAW, 480 eV, dipole correction) relaxed up to 6 Å on each side of the interface, and the same atoms of each slab alone, for up to three pairs of endings. The values are those of the pair with the highest work of separation less the cost of its two cuts, which is the potential's less what the bare slabs gain in DFT. Band edges are those of the unstrained bulk crystals in HSE06, plus any spin–orbit shift from r²SCAN in VASP, lined up by the atoms' potentials in each slab's middle, and followed to the interface along any field there.", "check_against_measurements": {"summary": "The valence offsets were compared with published measurements on 103 pairs, whatever face was measured, and the conduction offsets on 40, many of them derived from measured gaps. They were 0.91 and 0.93 eV off (root mean square). Half of the valence offsets were within 0.38 eV, but 19 missed by over 1 eV, and the worst by 3.9 eV. Sorted afterwards, those with a face that is said to be made neutral by a partly filled plane, or with a warning of a field, did no better than predicting no change, and those with a gap of over 6 eV were about 1.2 eV off. The work and the dipole are unchecked. About a fifth of the library was added after this comparison: most of its magnets, ordered alloys and semimetals, every crystal of over 24 atoms, and those with Pr, Nd or a noble gas.", "properties": {"valence offset": {"bar": "missed, with a mean error in a change of 0.92 eV, against a bar of 0.35 and 1.76 for predicting no change", "least_change_taken_as_resolved": "0.95 eV"}, "conduction offset": {"bar": "missed, with a mean error in a change of 0.70 eV, against a bar of 0.35 and 1.42 for predicting no change", "least_change_taken_as_resolved": "0.95 eV"}}}, "known_limit": "Our DFT code often warns that a k-mesh, which is shifted off Γ, lacks the crystal's symmetry. For 107 bulk crystals with that warning, the HSE06 gaps were within 0.1 eV of VASP's. Its effect on the slabs is untested.", "warnings": ["Nothing tests how far the two crystals would react in time, or whether this interface could be grown. Other faces, endings or oxygen contents can give very different values."], "caution": "Some of these results are doubtful; see the notes after them.", "substrate": {"formula": "Ge", "space_group": "Fd-3m", "lattice_lengths_A": [5.658, 5.658, 5.658], "face": "(111)", "cells_in_the_ending": 1, "outer_planes_before_relaxing": "Ge, Ge at 0.8 Å", "hse06_gap_eV": 0.67, "r2scan_rvv10_gap_without_spin_orbit_coupling_eV": 0.44, "spin_orbit_coupling_included": true, "bare_ionisation_energy_eV": 5.1, "bare_electron_affinity_eV": 4.43}, "film": {"formula": "PtS2", "space_group": "P-3m1", "lattice_lengths_A": [3.556, 3.556, 5.094], "face": "(0001)", "cells_in_the_ending": 1, "outer_planes_before_relaxing": "S, Pt at 1.2 Å, S at 2.5 Å", "on_the_relaxed_bare_face": "each element's outermost atom lies at a depth of 0.0 Å for S and 1.3 Å for Pt", "note": "The lattice lengths are the unstrained crystal's, and the bare levels the strained film's.", "hse06_gap_eV": 1.2, "r2scan_rvv10_gap_without_spin_orbit_coupling_eV": 0.73, "spin_orbit_coupling_included": true, "bare_ionisation_energy_eV": 5.93, "bare_electron_affinity_eV": 4.73}, "fit": "4 cells of PtS₂(0001) on 3 of Ge(111), with [2-1-10] along [1-21], in 41.6 Å² and 105 atoms; the film is strained by −2.6% and −2.6% in the plane and +3.8% along its normal", "values": {"valence_offset_eV": -0.52, "conduction_offset_eV": 0.01, "work_of_separation_J_per_m2": 0.67, "shortest_distance_across_A": 2.51, "interface_dipole_eV": 0.31, "alignment": "between types I and II, as the two conduction edges are nearly level"}, "standard_errors": {}, "definitions": {"valence_offset_eV": "The film's valence edge less the substrate's.", "conduction_offset_eV": "The film's conduction edge less the substrate's.", "work_of_separation_J_per_m2": "The energy to part the interface into two relaxed slabs, with the film still strained.", "shortest_distance_across_A": "The shortest distance between an atom of the substrate and one of the film.", "interface_dipole_eV": "How far joining raises the film's levels against the substrate's, from where a common vacuum level puts them."}, "search": ["the learned potential PET-MAD, with D3's dispersion, relaxed 32 placings, and has a work of separation of 0.74 J/m² for this one", "Ge ends, before relaxing and in one cell of its face, in Ge, Ge at 0.8 Å", "PtS₂ ends, before relaxing and in one cell of its face, in S, Pt at 1.2 Å, S at 2.5 Å", "the far face of Ge, away from the interface, is capped with hydrogen, which the count of atoms includes"], "other_endings": [], "bonding": "shortest distance across 2.51 Å (S–Ge, the film's atom first); contacts within 1.17 times their covalent radii and 0.7 Å of both atoms' shortest: S–Ge 7.2 per nm² at 2.51–2.57 Å", "structure": {"cell_A": [[0.0, 6.93, 0.0], [-6.001, -3.465, 0.0], [0.0, 0.0, 61.44]], "symbols": "Ge Ge Ge Ge Ge Ge Ge Ge Ge Ge Ge Ge Ge Ge H Ge Ge Ge Ge Ge Ge Ge Ge Ge Ge Ge Ge Ge Ge H Ge Ge Ge Ge Ge Ge Ge Ge Ge Ge Ge Ge Ge Ge H S Pt S S Pt S S Pt S S Pt S S Pt S S Pt S S Pt S S Pt S S Pt S S Pt S S Pt S S Pt S S Pt S S Pt S S Pt S S Pt S S Pt S S Pt S S Pt S S Pt S", "substrate_atoms": 45, "positions_from_the_learned_potential_A": [[-1.99, 1.16, 8.28], [-3.99, 2.31, 9.06], [-3.99, 2.31, 11.51], [-3.99, 0.0, 12.33], [-4.0, 0.0, 14.78], [-2.0, 1.15, 15.59], [-2.0, 1.15, 18.04], [-4.0, 2.31, 18.86], [-4.0, 2.31, 21.31], [-4.0, 0.0, 22.13], [-3.98, 0.01, 24.58], [-2.01, 1.16, 25.53], [-2.01, 1.15, 28.06], [-4.09, 2.34, 28.69], [-1.99, 1.16, 6.74], [-3.99, 4.62, 8.28], [-5.99, -1.15, 9.06], [-5.99, -1.15, 11.51], [-5.99, 3.47, 12.33], [0.0, 0.0, 14.78], [-4.0, -2.31, 15.59], [-4.0, -2.31, 18.04], [-6.0, -1.15, 18.86], [-6.0, -1.15, 21.31], [0.0, 0.0, 22.13], [-0.03, 0.02, 24.58], [-4.01, -2.31, 25.37], [-4.0, -2.3, 27.82], [-5.95, -1.09, 28.7], [-3.99, 4.62, 6.74], [-5.99, 1.16, 8.28], [-1.99, 5.78, 9.06], [-1.99, 5.78, 11.51], [-1.99, 3.47, 12.33], [-2.0, 3.46, 14.78], [-0.0, 4.62, 15.59], [-0.0, 4.62, 18.04], [-2.0, 5.77, 18.86], [-2.0, 5.77, 21.31], [-2.0, 3.46, 22.13], [-2.01, 3.44, 24.58], [-0.01, 4.62, 25.34], [-0.01, 4.62, 27.77], [-1.98, 5.69, 28.72], [-5.99, 1.16, 6.74], [-4.01, 4.56, 54.7], [-0.01, 1.09, 53.41], [-5.01, -0.64, 52.14], [-4.01, 4.56, 49.44], [-0.01, 1.1, 48.16], [-5.01, -0.64, 46.88], [-4.01, 4.56, 44.15], [-0.01, 1.1, 42.87], [-5.01, -0.64, 41.59], [-4.01, 4.56, 38.86], [-0.01, 1.1, 37.58], [-5.01, -0.64, 36.3], [-4.01, 4.56, 33.6], [-0.01, 1.11, 32.34], [-5.06, -0.67, 30.96], [-4.01, 1.09, 54.7], [-0.01, 4.56, 53.41], [-5.01, 2.82, 52.14], [-4.01, 1.1, 49.44], [-0.01, 4.56, 48.16], [-5.01, 2.83, 46.88], [-4.01, 1.1, 44.15], [-0.01, 4.56, 42.87], [-5.01, 2.83, 41.59], [-4.01, 1.1, 38.86], [-0.01, 4.56, 37.58], [-5.01, 2.83, 36.3], [-4.06, 1.02, 33.61], [-0.01, 4.56, 32.26], [-4.95, 2.81, 30.97], [-1.01, 6.29, 54.7], [-3.01, -0.64, 53.41], [-2.01, 1.09, 52.14], [-1.01, 6.3, 49.44], [-3.01, -0.63, 48.16], [-2.0, 1.1, 46.88], [-1.01, 6.3, 44.15], [-3.01, -0.63, 42.87], [-2.0, 1.1, 41.59], [-1.01, 6.3, 38.86], [-3.01, -0.63, 37.58], [-2.0, 1.1, 36.3], [-0.92, 6.29, 33.6], [-2.99, -0.64, 32.35], [-2.01, 1.1, 31.09], [-1.01, 2.82, 54.7], [-3.01, 2.82, 53.41], [-2.01, 4.56, 52.14], [-1.01, 2.83, 49.44], [-3.01, 2.83, 48.16], [-2.0, 4.56, 46.88], [-1.01, 2.83, 44.15], [-3.01, 2.83, 42.87], [-2.0, 4.56, 41.59], [-1.01, 2.83, 38.86], [-3.01, 2.83, 37.58], [-2.0, 4.56, 36.3], [-1.04, 2.89, 33.6], [-3.02, 2.81, 32.35], [-2.02, 4.62, 30.96]], "relaxed_positions_A": [[-1.99, 1.16, 8.28], [-3.99, 2.31, 9.06], [-3.99, 2.31, 11.51], [-3.99, 0.0, 12.33], [-4.0, 0.0, 14.78], [-2.0, 1.15, 15.59], [-2.0, 1.15, 18.04], [-4.0, 2.31, 18.86], [-4.0, 2.31, 21.31], [-4.0, 0.0, 22.13], [-3.99, 0.01, 24.58], [-2.0, 1.17, 25.45], [-2.01, 1.18, 27.94], [-4.07, 2.35, 28.66], [-1.99, 1.16, 6.74], [-3.99, 4.62, 8.28], [-5.99, -1.15, 9.06], [-5.99, -1.15, 11.51], [-5.99, 3.47, 12.33], [0.0, 0.0, 14.78], [-4.0, -2.31, 15.59], [-4.0, -2.31, 18.04], [-6.0, -1.15, 18.86], [-6.0, -1.15, 21.31], [0.0, 0.0, 22.13], [-0.01, 0.02, 24.58], [-4.0, -2.3, 25.39], [-3.99, -2.27, 27.85], [-5.98, -1.08, 28.67], [-3.99, 4.62, 6.74], [-5.99, 1.16, 8.28], [-1.99, 5.78, 9.06], [-1.99, 5.78, 11.51], [-1.99, 3.47, 12.33], [-2.0, 3.46, 14.78], [0.0, 4.62, 15.59], [0.0, 4.62, 18.04], [-2.0, 5.77, 18.86], [-2.0, 5.77, 21.31], [-2.0, 3.46, 22.13], [-2.01, 3.46, 24.58], [-0.0, 4.63, 25.35], [-0.02, 4.66, 27.79], [-1.98, 5.77, 28.71], [-5.99, 1.16, 6.74], [-4.01, 4.53, 54.79], [-0.01, 1.06, 53.5], [-5.01, -0.67, 52.24], [-4.01, 4.53, 49.53], [-0.01, 1.07, 48.25], [-5.01, -0.67, 46.97], [-4.01, 4.53, 44.24], [-0.01, 1.07, 42.96], [-5.01, -0.67, 41.68], [-4.01, 4.53, 38.96], [-0.01, 1.07, 37.68], [-5.01, -0.67, 36.4], [-4.01, 4.53, 33.61], [-0.01, 1.09, 32.35], [-5.06, -0.68, 30.97], [-4.01, 1.06, 54.79], [-0.01, 4.53, 53.5], [-5.01, 2.79, 52.24], [-4.01, 1.07, 49.53], [-0.01, 4.53, 48.25], [-5.01, 2.8, 46.97], [-4.01, 1.07, 44.24], [-0.01, 4.53, 42.96], [-5.01, 2.8, 41.68], [-4.01, 1.07, 38.96], [-0.01, 4.53, 37.68], [-5.01, 2.8, 36.4], [-4.06, 0.98, 33.63], [-0.01, 4.52, 32.28], [-4.96, 2.77, 30.98], [-1.01, 6.26, 54.79], [-3.01, -0.67, 53.5], [-2.01, 1.06, 52.24], [-1.01, 6.27, 49.53], [-3.01, -0.66, 48.25], [-2.01, 1.07, 46.97], [-1.01, 6.27, 44.24], [-3.01, -0.66, 42.96], [-2.01, 1.07, 41.68], [-1.01, 6.27, 38.96], [-3.01, -0.66, 37.68], [-2.01, 1.07, 36.4], [-0.91, 6.26, 33.62], [-2.98, -0.69, 32.37], [-2.02, 1.06, 31.11], [-1.01, 2.79, 54.79], [-3.01, 2.79, 53.5], [-2.01, 4.53, 52.24], [-1.01, 2.8, 49.53], [-3.01, 2.8, 48.25], [-2.01, 4.53, 46.97], [-1.01, 2.8, 44.24], [-3.01, 2.8, 42.96], [-2.01, 4.53, 41.68], [-1.01, 2.8, 38.96], [-3.01, 2.8, 37.68], [-2.01, 4.53, 36.4], [-1.05, 2.87, 33.62], [-3.03, 2.78, 32.38], [-2.01, 4.56, 30.99]], "largest_force_eV_per_A": 0.07}, "notes_on_the_results": {"warnings": ["Alone, the slab of Ge has states deep in its gap, as a face that isn't fully reconstructed does. Its bare levels, the dipole and the work may therefore be far from a real surface's, and so may the line-up where the crystals hardly bond.", "The joined cell has next to no gap in r²SCAN, so the offsets depend on how the states there are filled."]}, "run_times": ["structure search with the learned potential PET-MAD and D3 (105 atoms): 130 s on 16 vCPUs (AMD EPYC).", "r²SCAN+rVV10 potentials and edges of a bulk crystal in our DFT code, 2 runs (2 to 3 atoms): 3 to 4 s each on 16 vCPUs (AMD EPYC).", "HSE06 band edges of a bulk crystal in our DFT code, 2 runs (2 to 3 atoms): 4 to 6 s each on 16 vCPUs (AMD EPYC, Intel Xeon).", "r²SCAN+rVV10 relaxation of a slab in our DFT code, 3 runs (45 to 105 atoms): 70 to 581 s each on 16 vCPUs (AMD EPYC, Intel Xeon).", "r²SCAN+rVV10 single point of a slab in our DFT code, 3 runs (45 to 105 atoms): 27 to 245 s each on 16 vCPUs (AMD EPYC)."]}